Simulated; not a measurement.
{"subject": "Diffusion of N along the Σ11 (113)[1-10] symmetric tilt boundary of Cu (fcc)", "series": ["Solutes and the host's own atoms diffusing along the Σ11 (113)[1-10] symmetric tilt boundary of Cu (fcc), in which the moving element changes", "Diffusion of N along grain boundaries of Cu (fcc), in which the boundary changes", "Diffusion of N along the Σ11 (113)[1-10] symmetric tilt boundary of metals, in which the host changes"], "method": "Plane-wave PAW r²SCAN, at a cutoff of 510 eV, with no spin–orbit coupling, zero-point energy, tunnelling or entropy. The periodic cell has 176 sites and one defect, 9.8 Å from its images. Its size is fixed, as are the atoms at its second boundary, 12.0 Å away. The perfect crystal's cell has 108 sites, and meshes that are about as dense. A learned potential proposed the defect's forms and the hops between them, some of several atoms at once, within about 4.5 Å of the boundary. An optimiser of ours then relaxed on r²SCAN's forces the forms that might be lowest, and the forms and saddles of the lowest routes, aiming at 0.03 eV/Å, on 4 k-points and with a Gaussian smearing of 0.25 eV. Those runs had no spin. Hops in which atoms pass from site to site in a ring round the cell were left out. Each relaxed hop was traced from end to end, in steps that move no atom by more than about 1 Å, so a short one may have no points but its ends and its top. No frequencies were calculated. Each energy is a single point on 30 k-points, with a search for lower electronic states, extrapolated from a smearing of 0.15 eV. There the program solves a few k-points and interpolates to the rest, and the search's trials take a coarser mesh. The other methods are such single points on r²SCAN's deciding structures, on 30 k-points, scaled to their own volume of Cu: PBEsol (480 eV, lengths × 0.9964) and RPBE (480 eV, lengths × 1.0269). Lengths, charges and moments are r²SCAN's. A route is a chain of hops that carries N on without end, at least partly along the named direction, and its migration barrier is its highest point over that defect's lowest form. Each activation energy counts from the lowest state in its own cell, so where the boundary binds the mover it can have a higher one than the crystal and still carry more. An activation energy adds the cost of forming that defect from the lowest state of N in the same cell, with the host's atoms taken from or given to the perfect crystal. N was made to travel only as an interstitial.", "known_errors": "In random cases without a gap, a second search, twice as hard and on another potential, changed the easiest direction's value by 0.03 eV on average (2% of the mean value), and by over 0.1 eV in 4 of 32, and the other direction's by 0.02 eV on average (1% of the mean value), and by over 0.1 eV in 3 of 32. In tests, mostly of metals' grain boundaries, a new search in a cell of about twice the area changed the easiest direction's value by 0.15 eV on average (8% of the mean value), and by over 0.1 eV in 7 of 12, and the other direction's by 0.13 eV on average (6% of the mean value), and by over 0.1 eV in 3 of 11. One ordered boundary or interface at 0 K isn't a real one, which is more disordered and has many routes.", "lab_check": "This sort missed its lab check, of activation energies in metals. Differences between guests in one metal were off by 0.41 eV, or 148% of their measured size. Differences between metals' self-diffusion were off by 0.50 eV, or 54% of their measured size. Most guests' measurements are of the triple product, which includes segregation, and were compared with the route's top over the guest in the perfect crystal. The median of three of our higher-energy boundaries stood for a polycrystal. Each was taken in its easiest direction, though a real polycrystal needs the harder ones too.", "clean_boundary": {"method": "r²SCAN", "crystal": "fcc", "sigma": 11, "disorientation_deg": 50.48, "energy_J_m2": 0.348, "excess_volume_A": 0.14, "work_of_separation_J_m2": 3.36, "roomiest_hole_radius_A": 1.92, "roomiest_hole_radius_in_the_bulk_A": 1.79, "repeat_in_coincidence_cells": 1, "found_by": "A search of 2,376 trials on interatomic potentials, ranked by the learned PET-MAD, varied the grains' slide, the boundary's number of atoms and its repeat, at the crystal's composition. r²SCAN relaxed the lowest candidates, and this is the lowest of those that ended soundly, or the simplest that ties with it."}, "in_the_perfect_crystal": [{"defect": "N on a site", "searched": {"PET-MAD": {"starts": 5, "forms": 1}, "r²SCAN": {"forms": 1}}, "forms": [{"form": "A", "N": {"neighbours_A": {"Cu": [1.88, 1.89, 1.89, 1.89, 1.98]}, "next_atom_beyond_those_A": 3.03, "Voronoi_volume_A3": 9.6, "from_the_nearest_Cu_site_A": 1.63, "Bader_charge_e": -1.16}, "over_the_lowest_form_eV": {"r²SCAN": 0.0}}], "lowest_form_over_the_lowest_state_of_N_here_eV": {"r²SCAN": 0.8, "PBEsol": 0.87, "RPBE": 0.69}}, {"defect": "N as an interstitial", "searched": {"PET-MAD": {"starts": 23, "forms": 2, "paths": 8}, "r²SCAN": {"forms": 2, "paths": 1, "further_tops_looked_at": 3}}, "forms": [{"form": "A", "N": {"neighbours_A": {"Cu": [1.91, 1.91, 1.91, 1.91, 1.91, 1.92]}, "next_atom_beyond_those_A": 3.14, "Voronoi_volume_A3": 7.0, "Bader_charge_e": -1.26}, "over_the_lowest_form_eV": {"r²SCAN": 0.0}}, {"form": "B", "N": {"neighbours_A": {"Cu": [1.81, 1.81, 1.81, 1.82]}, "next_atom_beyond_those_A": 2.98, "Voronoi_volume_A3": 8.7, "Bader_charge_e": -1.09}, "over_the_lowest_form_eV": {"r²SCAN": 1.08}}], "lowest_form_over_the_lowest_state_of_N_here_eV": {"r²SCAN": 0.0, "PBEsol": 0.0, "RPBE": 0.0}, "main_hops": [{"hop": 1, "between_forms": ["A", "B"], "atoms_that_move_A": [["N", 1.55]], "N_at_the_top": {"neighbours_A": {"Cu": [1.81, 1.81, 1.81, 1.82]}, "next_atom_beyond_those_A": 2.98, "Voronoi_volume_A3": 8.7, "Bader_charge_e": -1.09}, "top": "Its higher end, as no barrier was found between the two.", "top_over_its_two_ends_eV": {"r²SCAN": [1.08, 0.0]}, "top_over_the_lowest_form_eV": {"r²SCAN": 1.08}}], "lowest_route_in_any_direction": {"hops_in_a_repeat": 2, "repeat_A": 2.53, "highest_hop": 1, "migration_barrier_eV": {"r²SCAN": 1.08, "PBEsol": 1.08, "RPBE": 0.86}}}], "at_the_boundary": [{"defect": "N on a site", "searched": {"PET-MAD": {"starts": 21, "forms": 4}, "r²SCAN": {"forms": 1}}, "forms": [{"form": "A", "N": {"height_A": 0.17, "neighbours_A": {"Cu": [1.94, 1.96, 1.97, 1.98, 2.06, 2.18]}, "next_atom_beyond_those_A": 2.63, "Voronoi_volume_A3": 9.2, "from_the_nearest_Cu_site_A": 1.86, "Bader_charge_e": -1.2}, "over_the_lowest_form_eV": {"r²SCAN": 0.0}}], "lowest_form_over_the_lowest_state_of_N_here_eV": {"r²SCAN": 0.75, "PBEsol": 0.84, "RPBE": 0.63}}, {"defect": "N as an interstitial", "searched": {"PET-MAD": {"starts": 63, "forms": 10, "paths": 95}, "r²SCAN": {"forms": 3, "paths": 3, "further_tops_looked_at": 15}}, "forms": [{"form": "A", "N": {"height_A": 0.0, "neighbours_A": {"Cu": [1.99, 1.99, 2.0, 2.0, 2.0, 2.0]}, "next_atom_beyond_those_A": 2.5, "Voronoi_volume_A3": 7.6, "Bader_charge_e": -1.24}, "over_the_lowest_form_eV": {"r²SCAN": 0.0}}, {"form": "B", "N": {"height_A": 1.57, "neighbours_A": {"Cu": [1.91, 1.91, 1.91, 1.92, 1.92, 1.97]}, "next_atom_beyond_those_A": 3.13, "Voronoi_volume_A3": 7.2, "Bader_charge_e": -1.25}, "over_the_lowest_form_eV": {"r²SCAN": 0.44}}, {"form": "C", "N": {"height_A": 0.67, "neighbours_A": {"Cu": [1.85, 1.86, 1.98, 2.01, 2.02, 2.06]}, "next_atom_beyond_those_A": 2.84, "Voronoi_volume_A3": 7.6, "Bader_charge_e": -1.22}, "over_the_lowest_form_eV": {"r²SCAN": 0.95}}], "lowest_form_over_the_lowest_state_of_N_here_eV": {"r²SCAN": 0.0, "PBEsol": 0.0, "RPBE": 0.0}, "main_hops": [{"hop": 1, "between_forms": ["B", "B"], "atoms_that_move_A": [["N", 2.57]], "N_at_the_top": {"height_A": 0.94, "neighbours_A": {"Cu": [1.85, 1.86, 1.92, 2.0, 2.15]}, "next_atom_beyond_those_A": 2.37, "Voronoi_volume_A3": 7.8, "Bader_charge_e": -1.2}, "top_over_its_two_ends_eV": {"r²SCAN": [0.55, 0.55]}, "top_over_the_lowest_form_eV": {"r²SCAN": 0.99}}, {"hop": 2, "between_forms": ["C", "A"], "atoms_that_move_A": [["N", 2.2]], "N_at_the_top": {"height_A": 0.3, "neighbours_A": {"Cu": [1.83, 1.84, 1.92, 2.04, 2.13]}, "next_atom_beyond_those_A": 2.42, "Voronoi_volume_A3": 8.2, "Bader_charge_e": -1.19}, "top_over_its_two_ends_eV": {"r²SCAN": [0.1, 1.05]}, "top_over_the_lowest_form_eV": {"r²SCAN": 1.05}}, {"hop": 3, "between_forms": ["C", "A"], "atoms_that_move_A": [["N", 2.39]], "N_at_the_top": {"height_A": 1.11, "neighbours_A": {"Cu": [1.8, 1.81, 2.04, 2.05, 2.07, 2.17]}, "next_atom_beyond_those_A": 2.78, "Voronoi_volume_A3": 7.8, "Bader_charge_e": -1.2}, "top_over_its_two_ends_eV": {"r²SCAN": [0.27, 1.22]}, "top_over_the_lowest_form_eV": {"r²SCAN": 1.22}}], "lowest_route_along_[1-10]": {"hops_in_a_repeat": 1, "repeat_A": {"[1-10]": 2.53, "[33-2]": 0.0}, "highest_hop": 1, "migration_barrier_eV": {"r²SCAN": 0.99, "PBEsol": 1.01, "RPBE": 0.83}}, "lowest_route_along_[33-2]": {"hops_in_a_repeat": 2, "repeat_A": {"[1-10]": 1.26, "[33-2]": 4.19}, "highest_hop": 3, "migration_barrier_eV": {"r²SCAN": 1.22, "PBEsol": 1.26, "RPBE": 1.01}}}], "result": {"in the perfect crystal": {"carried_in_r²SCAN_by": "N as an interstitial", "activation_energy_eV": {"r²SCAN": 1.08, "PBEsol": 1.08, "RPBE": 0.86}}, "along [1-10]": {"carried_in_r²SCAN_by": "N as an interstitial", "activation_energy_eV": {"r²SCAN": 0.99, "PBEsol": 1.01, "RPBE": 0.83}}, "along [33-2]": {"carried_in_r²SCAN_by": "N as an interstitial", "activation_energy_eV": {"r²SCAN": 1.22, "PBEsol": 1.26, "RPBE": 1.01}}, "segregation_energy_eV_negative_if_bound": {"r²SCAN": -0.6, "PBEsol": -0.62, "RPBE": -0.43}, "easiest_top_over_the_lowest_state_in_the_perfect_crystal_eV": {"r²SCAN": 0.39, "PBEsol": 0.39, "RPBE": 0.39}, "easiest_direction_less_the_perfect_crystal_eV": {"r²SCAN": -0.09, "PBEsol": -0.07, "RPBE": -0.03}, "agreement": "In r²SCAN and PBEsol the activation energy is lower along the boundary. In RPBE the difference is within 0.05 eV of zero. They span 0.06 eV, or 67% of the largest.", "with_the_segregation_energy_counted": {"about": "That difference plus the segregation energy is the change in the activation energy of the flux of N, while it's dilute and in equilibrium with the perfect crystal. A strongly bound one soon fills its sites, and then gains less.", "easiest_direction_less_the_perfect_crystal_eV": {"r²SCAN": -0.69, "PBEsol": -0.69, "RPBE": -0.47}, "agreement": "The methods agree on the sign. In r²SCAN, PBEsol and RPBE that flux has a lower activation energy along the boundary. They span 0.22 eV, or 32% of the largest."}, "log10_rates": {"about": "The common logarithm of (kT/h) exp(−E/kT), per second, with that activation energy as E. The prefactor is assumed, and entropies and correlation are left out, so it may be off by a few powers of ten.", "at_100_C": {"easiest direction": {"r²SCAN": -0.5, "PBEsol": -0.8, "RPBE": 1.7, "spread": 2.5}, "perfect crystal": {"r²SCAN": -1.7, "PBEsol": -1.7, "RPBE": 1.3, "spread": 3.0}}, "at_400_C": {"easiest direction": {"r²SCAN": 5.7, "PBEsol": 5.6, "RPBE": 6.9, "spread": 1.3}, "perfect crystal": {"r²SCAN": 5.1, "PBEsol": 5.1, "RPBE": 6.7, "spread": 1.6}}}}, "structures": {"of": "N as an interstitial, at the boundary, relaxed in r²SCAN", "cell_A": [[5.0567, -8.3857, 0.0], [5.0567, 8.3857, 0.0], [0.0, 0.0, 24.0057]], "boundary_at_z_A": 12.0, "symbols": "Cu Cu Cu Cu Cu Cu Cu Cu Cu Cu Cu Cu Cu Cu Cu Cu Cu Cu Cu Cu Cu Cu Cu Cu Cu Cu Cu Cu Cu Cu Cu Cu Cu Cu Cu Cu Cu Cu Cu Cu Cu Cu Cu Cu Cu Cu Cu Cu Cu Cu Cu Cu Cu Cu Cu Cu Cu Cu Cu Cu Cu Cu Cu Cu Cu Cu Cu Cu Cu Cu Cu Cu Cu Cu Cu Cu Cu Cu Cu Cu Cu Cu Cu Cu Cu Cu Cu Cu Cu Cu Cu Cu Cu Cu Cu Cu Cu Cu Cu Cu Cu Cu Cu Cu Cu Cu Cu Cu Cu Cu Cu Cu Cu Cu Cu Cu Cu Cu Cu Cu Cu Cu Cu Cu Cu Cu Cu Cu Cu Cu Cu Cu Cu Cu Cu Cu Cu Cu Cu Cu Cu Cu Cu Cu Cu Cu Cu Cu Cu Cu Cu Cu Cu Cu Cu Cu Cu Cu Cu Cu Cu Cu Cu Cu Cu Cu Cu Cu Cu Cu Cu Cu Cu Cu Cu Cu N", "lowest_form_A": [[3.16, 2.12, 0.0], [1.9, 0.2, 1.2], [1.9, 0.2, 22.81], [5.69, 2.12, 0.0], [4.42, 0.2, 1.2], [4.42, 0.2, 22.81], [6.95, 6.31, 0.0], [5.69, 4.39, 1.2], [5.69, 4.39, 22.81], [6.95, -2.08, 0.0], [5.69, -4.0, 1.2], [5.69, -4.0, 22.81], [8.22, 2.12, 0.0], [6.95, 0.2, 1.2], [6.95, 0.2, 22.81], [9.48, 6.31, 0.0], [8.22, 4.39, 1.2], [8.22, 4.39, 22.81], [9.48, -2.08, 0.0], [8.22, -4.0, 1.2], [8.22, -4.0, 22.81], [10.75, 2.12, 0.0], [9.48, 0.2, 1.2], [9.48, 0.2, 22.81], [1.9, 2.47, 2.2], [0.64, 0.57, 3.32], [3.17, 2.85, 4.36], [1.91, 0.95, 5.46], [1.91, 3.24, 6.52], [0.65, 1.34, 7.61], [3.18, 3.62, 8.66], [1.91, 1.72, 9.79], [1.92, 3.98, 10.8], [0.67, 2.08, 12.0], [1.92, 3.98, 13.21], [1.92, 1.72, 14.22], [3.18, 3.62, 15.35], [0.65, 1.34, 16.39], [1.91, 3.24, 17.49], [1.91, 0.95, 18.55], [3.17, 2.85, 19.64], [0.64, 0.57, 20.68], [1.9, 2.47, 21.81], [4.43, 2.47, 2.2], [3.16, 0.57, 3.32], [5.7, 2.85, 4.37], [4.44, 0.96, 5.46], [4.44, 3.24, 6.52], [3.17, 1.34, 7.61], [5.7, 3.63, 8.67], [4.43, 1.73, 9.78], [4.44, 4.0, 10.8], [3.18, 2.08, 12.0], [4.44, 4.0, 13.2], [4.43, 1.73, 14.23], [5.7, 3.63, 15.34], [3.18, 1.34, 16.39], [4.44, 3.24, 17.49], [4.44, 0.96, 18.54], [5.7, 2.86, 19.64], [3.17, 0.57, 20.68], [4.43, 2.47, 21.81], [5.69, 6.66, 2.2], [4.43, 4.76, 3.32], [6.96, 7.04, 4.37], [5.7, 5.15, 5.47], [5.7, 7.43, 6.52], [4.44, 5.53, 7.62], [6.97, 7.82, 8.66], [5.7, 5.92, 9.79], [5.72, 8.18, 10.8], [4.46, 6.25, 12.0], [5.72, 8.19, 13.2], [5.71, 5.92, 14.21], [6.97, 7.82, 15.34], [4.44, 5.53, 16.39], [5.7, 7.43, 17.49], [5.7, 5.15, 18.54], [6.96, 7.04, 19.64], [4.43, 4.76, 20.68], [5.69, 6.66, 21.81], [5.69, -1.72, 2.2], [4.43, -3.62, 3.32], [6.96, -1.34, 4.37], [5.7, -3.24, 5.46], [5.7, -0.95, 6.52], [4.44, -2.86, 7.62], [6.97, -0.58, 8.66], [5.71, -2.48, 9.78], [5.67, -0.23, 10.77], [4.44, -2.13, 12.0], [5.67, -0.23, 13.24], [5.71, -2.49, 14.22], [6.97, -0.58, 15.35], [4.44, -2.85, 16.39], [5.7, -0.95, 17.49], [5.7, -3.24, 18.54], [6.96, -1.34, 19.64], [4.43, -3.62, 20.68], [5.69, -1.72, 21.81], [6.96, 2.47, 2.2], [5.69, 0.57, 3.32], [8.22, 2.85, 4.37], [6.96, 0.96, 5.47], [6.97, 3.24, 6.52], [5.7, 1.34, 7.62], [8.24, 3.63, 8.67], [6.97, 1.74, 9.75], [6.97, 4.03, 10.8], [5.67, 2.16, 12.01], [6.98, 4.03, 13.2], [6.98, 1.74, 14.26], [8.24, 3.63, 15.34], [5.7, 1.34, 16.39], [6.97, 3.24, 17.48], [6.96, 0.96, 18.54], [8.22, 2.85, 19.64], [5.69, 0.57, 20.68], [6.96, 2.47, 21.8], [8.22, 6.67, 2.2], [6.96, 4.76, 3.32], [9.49, 7.05, 4.37], [8.22, 5.15, 5.47], [8.23, 7.43, 6.52], [6.97, 5.54, 7.62], [9.49, 7.82, 8.67], [8.24, 5.92, 9.79], [8.22, 8.19, 10.8], [6.98, 6.28, 12.0], [8.23, 8.19, 13.2], [8.24, 5.92, 14.21], [9.5, 7.81, 15.34], [6.97, 5.54, 16.38], [8.23, 7.43, 17.49], [8.23, 5.15, 18.54], [9.49, 7.05, 19.64], [6.96, 4.76, 20.68], [8.22, 6.66, 21.81], [8.22, -1.72, 2.2], [6.96, -3.62, 3.32], [9.49, -1.34, 4.37], [8.23, -3.24, 5.46], [8.23, -0.95, 6.52], [6.97, -2.86, 7.61], [9.5, -0.57, 8.67], [8.24, -2.49, 9.78], [8.27, -0.23, 10.77], [6.98, -2.22, 12.0], [8.28, -0.23, 13.24], [8.24, -2.49, 14.22], [9.51, -0.57, 15.34], [6.97, -2.85, 16.4], [8.23, -0.95, 17.49], [8.23, -3.24, 18.54], [9.49, -1.34, 19.64], [6.96, -3.62, 20.68], [8.22, -1.72, 21.81], [9.48, 2.47, 2.2], [8.22, 0.57, 3.32], [10.75, 2.85, 4.36], [9.49, 0.95, 5.46], [9.49, 3.24, 6.52], [8.24, 1.34, 7.62], [10.77, 3.62, 8.66], [9.52, 1.72, 9.78], [9.51, 4.0, 10.8], [8.28, 2.16, 12.0], [9.51, 4.0, 13.2], [9.52, 1.72, 14.23], [10.77, 3.62, 15.35], [8.24, 1.34, 16.39], [9.5, 3.24, 17.49], [9.49, 0.96, 18.54], [10.75, 2.85, 19.64], [8.22, 0.57, 20.68], [9.48, 2.47, 21.81], [6.97, 0.66, 12.0]], "top_of_the_easiest_route_A": [[3.16, 2.12, 0.0], [1.9, 0.2, 1.2], [1.9, 0.2, 22.81], [5.69, 2.12, 0.0], [4.42, 0.2, 1.2], [4.42, 0.2, 22.81], [6.95, 6.31, 0.0], [5.69, 4.39, 1.2], [5.69, 4.39, 22.81], [6.95, -2.08, 0.0], [5.69, -4.0, 1.2], [5.69, -4.0, 22.81], [8.22, 2.12, 0.0], [6.95, 0.2, 1.2], [6.95, 0.2, 22.81], [9.48, 6.31, 0.0], [8.22, 4.39, 1.2], [8.22, 4.39, 22.81], [9.48, -2.08, 0.0], [8.22, -4.0, 1.2], [8.22, -4.0, 22.81], [10.75, 2.12, 0.0], [9.48, 0.2, 1.2], [9.48, 0.2, 22.81], [1.92, 2.48, 2.2], [0.68, 0.58, 3.32], [3.23, 2.87, 4.36], [1.97, 0.98, 5.45], [2.01, 3.27, 6.5], [0.73, 1.37, 7.6], [3.34, 3.65, 8.64], [1.98, 1.74, 9.78], [2.29, 4.01, 10.81], [0.52, 2.04, 12.0], [1.68, 3.95, 13.15], [1.79, 1.69, 14.2], [3.02, 3.58, 15.33], [0.56, 1.31, 16.39], [1.81, 3.21, 17.48], [1.84, 0.93, 18.54], [3.11, 2.84, 19.64], [0.6, 0.56, 20.68], [1.87, 2.47, 21.81], [4.45, 2.48, 2.19], [3.2, 0.58, 3.32], [5.76, 2.87, 4.36], [4.5, 0.98, 5.46], [4.53, 3.27, 6.5], [3.25, 1.38, 7.61], [5.86, 3.65, 8.67], [4.49, 1.76, 9.8], [4.75, 4.01, 10.83], [3.06, 2.01, 12.03], [4.2, 3.95, 13.17], [4.32, 1.69, 14.24], [5.55, 3.59, 15.35], [3.08, 1.31, 16.39], [4.34, 3.21, 17.49], [4.36, 0.93, 18.55], [5.64, 2.84, 19.64], [3.13, 0.56, 20.69], [4.4, 2.47, 21.8], [5.72, 6.67, 2.2], [4.47, 4.78, 3.31], [7.02, 7.06, 4.36], [5.78, 5.17, 5.45], [5.8, 7.46, 6.5], [4.58, 5.56, 7.6], [7.07, 7.85, 8.66], [5.87, 5.92, 9.79], [5.81, 8.17, 10.81], [4.43, 6.22, 12.01], [5.6, 8.15, 13.2], [5.58, 5.88, 14.22], [6.87, 7.78, 15.34], [4.33, 5.5, 16.4], [5.62, 7.41, 17.49], [5.62, 5.12, 18.54], [6.91, 7.03, 19.64], [4.39, 4.75, 20.68], [5.67, 6.66, 21.81], [5.72, -1.72, 2.2], [4.47, -3.61, 3.32], [7.02, -1.32, 4.36], [5.78, -3.21, 5.45], [5.79, -0.92, 6.52], [4.57, -2.81, 7.61], [7.1, -0.49, 8.64], [5.92, -2.33, 9.7], [5.8, -0.16, 10.83], [4.41, -2.03, 12.04], [5.64, -0.21, 13.22], [5.58, -2.52, 14.2], [6.87, -0.63, 15.38], [4.33, -2.88, 16.38], [5.62, -0.99, 17.5], [5.62, -3.26, 18.55], [6.9, -1.36, 19.65], [4.39, -3.64, 20.68], [5.67, -1.73, 21.81], [6.98, 2.48, 2.2], [5.73, 0.58, 3.32], [8.28, 2.88, 4.37], [7.03, 0.98, 5.46], [7.06, 3.28, 6.52], [5.78, 1.39, 7.62], [8.39, 3.68, 8.65], [7.0, 1.73, 9.8], [7.26, 4.01, 10.86], [5.53, 2.02, 12.06], [6.71, 3.95, 13.21], [6.83, 1.66, 14.33], [8.1, 3.59, 15.32], [5.6, 1.3, 16.43], [6.88, 3.22, 17.48], [6.9, 0.93, 18.55], [8.17, 2.84, 19.63], [5.66, 0.56, 20.69], [6.93, 2.47, 21.8], [8.25, 6.67, 2.2], [7.0, 4.78, 3.32], [9.55, 7.07, 4.37], [8.31, 5.18, 5.46], [8.32, 7.47, 6.52], [7.09, 5.57, 7.62], [9.6, 7.88, 8.66], [8.39, 5.97, 9.78], [8.32, 8.21, 10.81], [6.95, 6.25, 12.02], [8.14, 8.16, 13.22], [8.11, 5.87, 14.22], [9.4, 7.78, 15.34], [6.86, 5.5, 16.39], [8.15, 7.4, 17.48], [8.15, 5.12, 18.54], [9.43, 7.03, 19.65], [6.92, 4.75, 20.68], [8.19, 6.66, 21.81], [8.24, -1.72, 2.2], [7.0, -3.61, 3.32], [9.55, -1.32, 4.36], [8.31, -3.21, 5.44], [8.33, -0.92, 6.5], [7.11, -2.81, 7.58], [9.62, -0.55, 8.65], [8.42, -2.46, 9.75], [8.32, -0.27, 10.82], [6.93, -2.18, 11.98], [8.14, -0.35, 13.26], [8.1, -2.56, 14.24], [9.41, -0.62, 15.36], [6.85, -2.9, 16.4], [8.15, -0.99, 17.5], [8.15, -3.26, 18.55], [9.44, -1.36, 19.64], [6.92, -3.64, 20.69], [8.2, -1.73, 21.81], [9.51, 2.48, 2.2], [8.26, 0.59, 3.32], [10.81, 2.88, 4.36], [9.56, 0.98, 5.45], [9.59, 3.28, 6.52], [8.31, 1.39, 7.59], [10.94, 3.68, 8.65], [9.57, 1.69, 9.71], [10.02, 4.31, 10.85], [7.92, 1.78, 12.22], [9.24, 3.94, 13.14], [9.38, 1.66, 14.25], [10.62, 3.59, 15.3], [8.14, 1.3, 16.42], [9.4, 3.22, 17.47], [9.43, 0.93, 18.55], [10.7, 2.84, 19.64], [8.19, 0.56, 20.69], [9.46, 2.47, 21.8], [-1.23, 2.86, 11.07]]}, "run_times": ["search for forms and paths on the learned potential PET-MAD, 14 runs (108 to 177 atoms): 2 to 449 s each on 8 vCPUs (AMD EPYC, Intel Xeon).", "search for forms and paths on the learned potential PET-MAD (177 atoms): 3,688 s on 16 vCPUs (AMD EPYC).", "force constants on the learned potential PET-MAD, from which DFT's optimiser starts, 5 runs (176 to 177 atoms): 57 to 156 s each on 8 vCPUs (AMD EPYC, Intel Xeon).", "r²SCAN relaxations of forms, paths and saddles in the DFT code, 10 runs (176 to 177 atoms): 10 to 138 s each on one H100.", "r²SCAN single point, with a search for lower electronic states, in the DFT code, 12 runs (108 to 177 atoms): 39 to 67 s each on one H100.", "PBEsol stresses of the perfect crystal, for its lattice, in the DFT code (1 atoms): 4 s on 16 vCPUs (AMD EPYC).", "PBEsol single point, with a search for lower electronic states, in the DFT code, 8 runs (108 to 177 atoms): 23 to 38 s each on one H100.", "RPBE stresses of the perfect crystal, for its lattice, in the DFT code (1 atoms): 5 s on 16 vCPUs (AMD EPYC).", "RPBE single point, with a search for lower electronic states, in the DFT code, 8 runs (108 to 177 atoms): 25 to 51 s each on one H100.", "PBEsol single point, with a search for lower electronic states, in the DFT code (176 atoms): 973 s on 16 vCPUs (AMD EPYC 9755).", "RPBE single point, with a search for lower electronic states, in the DFT code (176 atoms): 593 s on 16 vCPUs (AMD EPYC).", "r²SCAN relaxations of forms, paths and saddles in the DFT code, 5 runs (108 to 109 atoms): 190 to 2,265 s each on 8 vCPUs (AMD EPYC 9755).", "r²SCAN single point, with a search for lower electronic states, in the DFT code (108 atoms): 481 s on 16 vCPUs (AMD EPYC)."]}